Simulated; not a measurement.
{"formula": "Ni3V2Se8", "space_group": "Pbam", "property": "effective masses", "method": {"name": "r²SCAN without spin–orbit coupling or phonons, as the bare bands' conductivity masses, averaged over each edge's carriers at 300 K", "program": "The DFT code and BoltzTraP2 26.3.1", "known_error": "We have no test on the edges of a gap that may lie between d levels, whose masses depend strongly on the functional."}, "notes": ["A carrier's mass is the harmonic mean over directions.", "The distance to the next band is the least at one k-point, among the states within 0.1 eV of the edge.", "Spin–orbit coupling splits a degenerate valence top, and can make the holes' density-of-states mass lighter.", "Coordinates of k are in the reciprocal axes of the conventional cell."], "caution": "The crystal's structure or ground state is in some doubt; see the notes after the results.", "values": {"electron_mass_mₑ": 1.3, "electron_masses_by_direction_mₑ": {"along c": 0.65, "along a": 2.1, "along b": 4.0}, "electron_density_of_states_mass_mₑ": 2.5, "effective_density_of_conduction_states_at_300_K_per_cm3": 9.7e+19, "conduction_bottom_at": "Γ", "distance_to_the_next_conduction_band_eV": 0.0, "hole_mass_mₑ": 1.8, "hole_masses_by_direction_mₑ": {"along a": 1.4, "along b": 1.8, "along c": 2.6}, "hole_density_of_states_mass_mₑ": 3.8, "effective_density_of_valence_states_at_300_K_per_cm3": 1.8e+20, "valence_top_at": "near k = (0.5, 0, 0.05)", "distance_to_the_next_valence_band_eV": 0.0}, "structure": {"cell": {"a": 10.497, "b": 14.609, "c": 3.408}, "sites": [["Ni", "2a", 0, 0, 0], ["Ni", "4g", 0.1419, 0.2716, 0], ["V", "4h", 0.1941, 0.8736, 0.5], ["Se", "4g", 0.0239, 0.8434, 0], ["Se", "4g", 0.2187, 0.9972, 0], ["Se", "4h", 0.0732, 0.3687, 0.5], ["Se", "4h", 0.2329, 0.7101, 0.5]], "relaxed_in": "r²SCAN", "starting_structure": "a guess, made by putting other elements into another crystal's structure, and relaxing or resizing it with learned potentials"}, "ground_state": {"method": "r²SCAN", "program": "dft", "energy_above_hull_meV_per_atom": 0, "magnetic_order": "none"}, "notes_on_the_results": {"notes": ["Two bands meet at the valence top, to within 5 meV.", "The remaining notes are on the crystal's structure and ground state.", "In r²SCAN, a gap as narrow as this crystal's is often half the real one, or less."]}, "run_times": {"this_property": ["r²SCAN single point with band energies, 6 runs (26 atoms, 60 k-points): from 31 s (bands at 30 k-points) to 4.5 min (bands at 320 k-points) on 16 vCPUs (Intel Xeon), summing to 14 min.", "r²SCAN single point with band energies (26 atoms, 60 k-points, bands at 1 k-point): 44 s on 4 vCPUs (Intel Xeon).", "BoltzTraP2, band interpolation and Boltzmann transport (26 atoms, 12 bands, 524 irreducible k-points): 11 s on 4 vCPUs (AMD EPYC).", "Together these used 3.9 vCPU-hours."]}}